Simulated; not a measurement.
{"material": "Fd-3m LuRh₂(110) on P-3m1 Ba₃MgNb₂O₉(11-20)", "family": "metals on semiconductors and insulators", "design": {"substrate": "Ba3MgNb2O9", "film": "LuRh2", "fit": 1}, "method": "One abrupt interface between two stoichiometric slabs in vacuum, at 0 K, with the film strained to the substrate. Indices are on the axes of each space group's standard setting. Each crystal was relaxed beforehand in r²SCAN+rVV10 in VASP. The learned potential PET-MAD ranked its faces and endings, and with D3 chose the arrangement, and but for magnetic metals and some other magnets set the film's thinning and inner displacements and each slab's far face, which DFT holds as they are. r²SCAN+rVV10 in our DFT code (PAW, 480 eV, dipole correction) relaxed up to 6 Å on each side of the interface, and the same atoms of each slab alone, for up to three pairs of endings. The values are those of the pair with the highest work of separation less the cost of its two cuts, which is the potential's less what the bare slabs gain in DFT. Band edges are those of the unstrained bulk crystals in HSE06, plus any spin–orbit shift from r²SCAN in VASP, lined up by the atoms' potentials in each slab's middle, and followed to the interface along any field there.", "check_against_measurements": {"summary": "The barriers were compared with published measurements on 249 pairs, whatever face was measured and with a pair's two barriers related by its measured gap, and were 0.45 eV off for electrons and 0.53 for holes (root mean square), with the largest misses on wide gaps. Their differences between two substrates under one metal beat predicting none, though for electrons only narrowly without the gaps of over 5 eV, but those between two metals on one substrate didn't: they were 0.44 eV off against 0.38, though 70% of those measured at 0.2 eV or more had the right sign. The works were compared with those of 62 pairs, mostly from liquid drops on ceramics or glass and then raised by 28% (the median by which the solid metals' calculated surface energies exceed their liquids' measured surface tensions), and were 0.76 J/m² too high on average, most of all on nitrides, SiC and diamond, and their differences were worse than predicting none (1.04 against 0.54 J/m²). The dipole is unchecked. Where two metals' barriers were calculated to differ by 0.65 eV or more, the measured difference was typically a third of that, so a ranking of metals is the calculation's, and may not hold in real contacts. The 25 electron barriers that were calculated at 0.6 eV or less, with 1.5 eV or more for holes, were 0.5 eV too low on average. About a fifth of the library was added after this comparison: most of its magnets, ordered alloys and semimetals, every crystal of over 24 atoms, and those with Pr, Nd or a noble gas. Eleven electron barriers with those metals, seven of them Cr's, were then 0.77 eV off, or 0.43 without Cr on BN, which was 2.2 eV too low. Three more were stopped unfinished.", "properties": {"electron barrier": {"bar": "missed, with an error in a change of substrate of 0.63 eV, against a bar of 0.40 and 1.31 for predicting no change", "least_change_taken_as_resolved": "0.65 eV"}, "hole barrier": {"bar": "missed, with an error in a change of substrate of 0.80 eV, against a bar of 0.40 and 1.71 for predicting no change", "least_change_taken_as_resolved": "0.8 eV"}}, "failed": {"a barrier's change between two metals on one substrate": "an error of 0.44 eV, against a bar of 0.40 and 0.38 for predicting no change", "work of separation": "an error in a change of 1.04 J/m², against a bar of 0.45 and 0.54 for predicting no change"}}, "known_limit": "Against measurements of liquid metals on crystals with a gap, this method's works of separation did worse than predicting no change. They are those of ideal, clean faces, and can be many times the measured ones, above all on diamond, SiC and nitrides. Where our DFT code holds a lanthanide's 4f shell in the core, it uses pslibrary's PAW files with an added f projector. That projector was set by agreement with VASP, so a repeat in VASP isn't wholly independent.", "warnings": ["The 4f electrons of Lu are held in the core, as for a trivalent atom, by pslibrary's PAW files with an added f projector that was set by agreement with VASP.", "Nothing tests how far the two crystals would react in time, or whether this interface could be grown. Other faces, endings or oxygen contents can give very different values."], "caution": "Some of these results are doubtful; see the notes after them.", "substrate": {"formula": "Ba3MgNb2O9", "space_group": "P-3m1", "lattice_lengths_A": [5.762, 5.762, 7.072], "face": "(11-20)", "cells_in_the_ending": 1, "outer_planes_before_relaxing": "O₃, Ba₃MgNb₂O₃ at 1.4 Å, O₆ at 2.9 Å (the cut goes through a plane of O₆, and leaves it partly filled, with O₃)", "on_the_relaxed_bare_face": "each element's outermost atom lies at a depth of 0.0 Å for O, 1.1 Å for Ba, 1.2 Å for Nb and 1.7 Å for Mg", "hse06_gap_eV": 4.26, "r2scan_rvv10_gap_without_spin_orbit_coupling_eV": 3.29, "spin_orbit_coupling_included": true, "bare_ionisation_energy_eV": 7.1, "bare_electron_affinity_eV": 2.84}, "film": {"formula": "LuRh2", "space_group": "Fd-3m", "lattice_lengths_A": [7.389, 7.389, 7.389], "face": "(110)", "cells_in_the_ending": 1, "outer_planes_before_relaxing": "Rh, Lu₂Rh₂ at 1.3 Å, Rh₂ at 2.6 Å (the cut goes through a plane of Rh₂, and leaves it partly filled, with Rh)", "on_the_relaxed_bare_face": "each element's outermost atom lies at a depth of 0.0 Å for Rh and 1.1 Å for Lu", "note": "The lattice lengths are the unstrained crystal's, and the bare levels the strained film's.", "bare_work_function_eV": 4.26}, "fit": "2 cells of LuRh₂(110) on 1 of Ba₃MgNb₂O₉(11-20), with [001] along [0001], in 70.6 Å² and 165 atoms; the film is strained by −4.3% and −4.5% in the plane and +4.5% along its normal", "values": {"electron_barrier_eV": 0.53, "hole_barrier_eV": 3.72, "work_of_separation_J_per_m2": 1.68, "shortest_distance_across_A": 2.14, "interface_dipole_eV": 0.88}, "standard_errors": {"work_of_separation_J_per_m2": 0.02, "electron_barrier_eV": 0.11, "hole_barrier_eV": 0.11, "interface_dipole_eV": 0.01}, "definitions": {"electron_barrier_eV": "The substrate's conduction edge less the Fermi level.", "hole_barrier_eV": "The Fermi level less the substrate's valence edge.", "work_of_separation_J_per_m2": "The energy to part the interface into two relaxed slabs, with the film still strained.", "shortest_distance_across_A": "The shortest distance between an atom of the substrate and one of the film.", "interface_dipole_eV": "How far joining raises the film's levels against the substrate's, from where a common vacuum level puts them.", "standard_errors": "Rough allowances for tied endings, a field in a slab, charge in r²SCAN's bands or a semimetal's gap on the k-mesh. They aren't statistical, and leave out the method's own error."}, "search": ["the learned potential PET-MAD, with D3's dispersion, relaxed 32 placings of 3 pairs of endings, and has a work of separation of 1.64 J/m² for this one", "Ba₃MgNb₂O₉ ends, before relaxing and in one cell of its face, in O₃, Ba₃MgNb₂O₃ at 1.4 Å, O₆ at 2.9 Å (the cut goes through a plane of O₆, and leaves it partly filled, with O₃)", "LuRh₂ ends, before relaxing and in one cell of its face, in Rh, Lu₂Rh₂ at 1.3 Å, Rh₂ at 2.6 Å (the cut goes through a plane of Rh₂, and leaves it partly filled, with Rh)"], "other_endings": ["in the same DFT with LuRh₂ ending in Lu₂Rh₂, Rh₂ at 1.3 Å, Lu₂Rh₂ at 2.6 Å, which ranks 0.03 J/m² behind: electron barrier 0.32 eV, hole barrier 3.94 eV, dipole +0.90 eV and work of separation 1.73 J/m², with a bare work function of 4.07 eV for LuRh₂ and Lu–O nearest across (its joined cell's furthest atom, of Rh, moved 0.48 Å)", "in the same DFT with LuRh₂ ending in Rh₂, Lu₂Rh₂ at 1.3 Å, Rh₂ at 2.6 Å, which ranks 0.24 J/m² behind: electron barrier 0.71 eV, hole barrier 3.55 eV, dipole +0.86 eV and work of separation 1.48 J/m², with a bare work function of 4.41 eV for LuRh₂ and Rh–O nearest across (its joined cell's furthest atom, of O, moved 0.91 Å; less sure, for an unsettled relaxation)", "another pair of endings ties with the first, in this ranking or in the potential's alone, so its values could have come first"], "bonding": "shortest distance across 2.14 Å (Lu–O, the film's atom first); contacts within 1.17 times their covalent radii and 0.7 Å of both atoms' shortest: Lu–O 5.7 per nm² at 2.14–2.30 Å, Rh–O 2.8 per nm² at 2.25–2.28 Å, Rh–Ba 2.8 per nm² at 2.81–3.51 Å, Rh–Mg 1.4 per nm² at 2.87 Å, Rh–Nb 2.8 per nm² at 2.88–3.29 Å, Lu–Ba 1.4 per nm² at 3.76 Å", "structure": {"cell_A": [[7.072, 0.0, 0.0], [0.0, 9.98, 0.0], [0.0, 0.0, 48.0]], "symbols": "O O O Ba Ba Ba Mg Nb Nb O O O O O O O O O Ba Ba Ba Mg Nb Nb O O O O O O O O O Ba Ba Ba Mg Nb Nb O O O O O O O O O Ba Ba Ba Mg Nb Nb O O O O O O O O O Ba Ba Ba Mg Nb Nb O O O O O O O O O Ba Ba Ba Mg Nb Nb O O O O O O O O O Ba Ba Ba Mg Nb Nb O O O O O O Rh Lu Lu Rh Rh Rh Rh Lu Lu Rh Rh Rh Rh Lu Lu Rh Rh Rh Rh Lu Lu Rh Rh Rh Rh Lu Lu Rh Rh Rh Rh Lu Lu Rh Rh Rh Rh Lu Lu Rh Rh Rh Rh Lu Lu Rh Rh Rh Rh Lu Lu Rh Rh Rh Rh Lu Lu Rh Rh Rh", "substrate_atoms": 105, "positions_from_the_learned_potential_A": [[0.17, 2.38, 7.25], [2.36, 5.95, 7.05], [4.81, 4.14, 6.97], [0.02, 0.08, 8.45], [4.77, 6.4, 8.3], [2.38, 3.41, 7.97], [3.49, 9.96, 8.62], [1.4, 6.6, 8.43], [5.79, 3.18, 8.14], [0.07, 5.15, 8.38], [2.2, 8.44, 8.26], [4.67, 1.57, 8.24], [4.8, 4.1, 9.7], [2.43, 5.94, 9.81], [7.03, 7.56, 9.68], [7.0, 2.43, 9.92], [2.25, 0.91, 9.76], [4.77, 9.07, 9.76], [7.04, 4.96, 11.17], [4.7, 1.73, 11.21], [2.36, 8.35, 11.3], [3.59, 4.96, 11.2], [1.24, 1.74, 11.21], [5.83, 8.31, 11.22], [0.0, 9.94, 11.22], [2.3, 3.31, 11.22], [4.8, 6.69, 11.23], [4.76, 9.13, 12.62], [2.31, 0.85, 12.62], [0.0, 2.49, 12.66], [0.0, 7.48, 12.66], [2.31, 5.84, 12.7], [4.76, 4.14, 12.7], [0.0, 9.98, 14.1], [4.72, 6.65, 14.1], [2.36, 3.33, 14.1], [3.54, 9.98, 14.1], [1.27, 6.65, 14.1], [5.8, 3.33, 14.1], [0.0, 4.99, 14.1], [2.31, 8.27, 14.1], [4.76, 1.71, 14.1], [4.76, 4.14, 15.5], [2.31, 5.84, 15.5], [0.0, 7.48, 15.54], [0.0, 2.49, 15.54], [2.31, 0.85, 15.58], [4.76, 9.13, 15.58], [0.0, 4.99, 16.98], [4.72, 1.66, 16.98], [2.36, 8.32, 16.98], [3.54, 4.99, 16.98], [1.27, 1.66, 16.98], [5.8, 8.32, 16.98], [0.0, 9.98, 16.98], [2.31, 3.28, 16.98], [4.76, 6.7, 16.98], [4.76, 9.13, 18.38], [2.31, 0.85, 18.38], [0.0, 2.49, 18.42], [0.0, 7.48, 18.42], [2.31, 5.84, 18.46], [4.76, 4.14, 18.46], [0.0, 9.98, 19.86], [4.72, 6.65, 19.86], [2.36, 3.33, 19.86], [3.54, 9.98, 19.86], [1.27, 6.65, 19.86], [5.8, 3.33, 19.86], [0.0, 4.99, 19.86], [2.31, 8.27, 19.86], [4.76, 1.71, 19.86], [4.76, 4.14, 21.26], [2.31, 5.84, 21.26], [0.0, 7.48, 21.3], [0.0, 2.49, 21.3], [2.31, 0.85, 21.34], [4.76, 9.13, 21.34], [0.01, 4.99, 22.69], [4.72, 1.67, 22.73], [2.36, 8.32, 22.71], [3.54, 4.97, 22.72], [1.28, 1.69, 22.74], [5.81, 8.32, 22.73], [0.01, 9.97, 22.76], [2.31, 3.28, 22.74], [4.76, 6.71, 22.74], [4.77, 9.12, 24.19], [2.31, 0.88, 24.2], [0.04, 2.45, 24.21], [7.03, 7.51, 24.21], [2.32, 5.82, 24.25], [4.76, 4.07, 24.14], [0.07, 9.97, 25.58], [4.59, 6.65, 25.53], [2.42, 3.37, 25.83], [3.52, 9.97, 25.57], [1.2, 6.64, 25.58], [5.87, 3.38, 25.54], [0.01, 4.97, 25.39], [2.23, 8.28, 25.55], [4.83, 1.66, 25.6], [4.8, 4.37, 26.79], [2.06, 5.94, 27.12], [0.01, 2.89, 27.24], [5.74, 1.88, 41.03], [1.09, 1.88, 39.86], [6.14, 9.37, 39.93], [3.62, 0.63, 39.87], [3.61, 3.14, 39.88], [1.84, 9.37, 38.57], [5.29, 1.9, 38.45], [4.5, 9.37, 37.18], [2.69, 1.89, 37.15], [0.06, 3.13, 37.21], [0.05, 0.63, 37.21], [5.38, 1.89, 35.79], [1.81, 9.38, 35.83], [0.96, 1.89, 34.46], [6.21, 9.38, 34.46], [3.59, 0.64, 34.46], [3.59, 3.14, 34.46], [1.8, 9.38, 33.13], [5.37, 1.92, 33.1], [4.49, 9.36, 31.81], [2.65, 1.92, 31.75], [7.04, 3.15, 31.53], [0.05, 0.65, 31.78], [5.24, 1.77, 30.36], [1.92, 9.48, 30.38], [0.9, 2.0, 29.02], [6.2, 9.41, 29.17], [3.04, 0.54, 28.28], [3.45, 3.01, 29.15], [5.25, 1.62, 27.76], [5.74, 6.87, 41.03], [1.09, 6.87, 39.86], [6.14, 4.38, 39.93], [3.62, 5.62, 39.87], [3.61, 8.13, 39.88], [1.84, 4.38, 38.57], [5.29, 6.89, 38.45], [4.5, 4.38, 37.18], [2.69, 6.88, 37.15], [0.06, 8.12, 37.21], [0.05, 5.62, 37.21], [5.38, 6.88, 35.79], [1.81, 4.39, 35.83], [0.96, 6.88, 34.46], [6.21, 4.39, 34.46], [3.59, 5.63, 34.46], [3.59, 8.13, 34.46], [1.77, 4.33, 33.11], [5.39, 6.92, 33.1], [4.53, 4.38, 31.66], [2.71, 6.87, 31.73], [0.13, 8.13, 31.63], [0.07, 5.64, 31.78], [5.33, 6.82, 30.46], [1.85, 4.44, 30.42], [1.22, 6.93, 28.93], [5.98, 4.41, 28.61], [3.63, 5.67, 29.0], [3.73, 8.27, 29.12], [5.98, 7.2, 27.81]], "relaxed_positions_A": [[0.17, 2.38, 7.25], [2.36, 5.95, 7.05], [4.81, 4.14, 6.97], [0.02, 0.08, 8.45], [4.77, 6.4, 8.3], [2.38, 3.41, 7.97], [3.49, 9.96, 8.62], [1.4, 6.6, 8.43], [5.79, 3.18, 8.14], [0.07, 5.15, 8.38], [2.2, 8.44, 8.26], [4.67, 1.57, 8.24], [4.8, 4.1, 9.7], [2.43, 5.94, 9.81], [7.03, 7.56, 9.68], [7.0, 2.43, 9.92], [2.25, 0.91, 9.76], [4.77, 9.07, 9.76], [7.04, 4.96, 11.17], [4.7, 1.73, 11.21], [2.36, 8.35, 11.3], [3.59, 4.96, 11.2], [1.24, 1.74, 11.21], [5.83, 8.31, 11.22], [0.0, 9.94, 11.22], [2.3, 3.31, 11.22], [4.8, 6.69, 11.23], [4.76, 9.13, 12.62], [2.31, 0.85, 12.62], [0.0, 2.49, 12.66], [0.0, 7.48, 12.66], [2.31, 5.84, 12.7], [4.76, 4.14, 12.7], [0.0, 9.98, 14.1], [4.72, 6.65, 14.1], [2.36, 3.33, 14.1], [3.54, 9.98, 14.1], [1.27, 6.65, 14.1], [5.8, 3.33, 14.1], [0.0, 4.99, 14.1], [2.31, 8.27, 14.1], [4.76, 1.71, 14.1], [4.76, 4.14, 15.5], [2.31, 5.84, 15.5], [0.0, 7.48, 15.54], [0.0, 2.49, 15.54], [2.31, 0.85, 15.58], [4.76, 9.13, 15.58], [0.0, 4.99, 16.98], [4.72, 1.66, 16.98], [2.36, 8.32, 16.98], [3.54, 4.99, 16.98], [1.27, 1.66, 16.98], [5.8, 8.32, 16.98], [0.0, 9.98, 16.98], [2.31, 3.28, 16.98], [4.76, 6.7, 16.98], [4.76, 9.13, 18.38], [2.31, 0.85, 18.38], [0.0, 2.49, 18.42], [0.0, 7.48, 18.42], [2.31, 5.84, 18.46], [4.76, 4.14, 18.46], [0.0, 9.98, 19.86], [4.72, 6.65, 19.86], [2.36, 3.33, 19.86], [3.54, 9.98, 19.86], [1.27, 6.65, 19.86], [5.8, 3.33, 19.86], [0.0, 4.99, 19.86], [2.31, 8.27, 19.86], [4.76, 1.71, 19.86], [4.76, 4.14, 21.26], [2.31, 5.84, 21.26], [0.0, 7.48, 21.3], [0.0, 2.49, 21.3], [2.31, 0.85, 21.34], [4.76, 9.13, 21.34], [0.0, 4.99, 22.7], [4.72, 1.67, 22.75], [2.35, 8.32, 22.73], [3.53, 4.97, 22.73], [1.29, 1.69, 22.75], [5.8, 8.32, 22.75], [0.0, 9.97, 22.75], [2.31, 3.28, 22.71], [4.75, 6.71, 22.72], [4.76, 9.11, 24.2], [2.31, 0.89, 24.2], [0.05, 2.45, 24.21], [7.01, 7.52, 24.19], [2.3, 5.82, 24.22], [4.76, 4.07, 24.15], [0.05, 9.96, 25.57], [4.59, 6.63, 25.53], [2.43, 3.41, 25.83], [3.51, 9.98, 25.61], [1.2, 6.65, 25.57], [5.88, 3.38, 25.56], [0.01, 4.98, 25.36], [2.21, 8.28, 25.53], [4.85, 1.66, 25.59], [4.83, 4.35, 26.82], [2.08, 5.93, 27.08], [0.07, 2.94, 27.26], [5.75, 1.86, 41.04], [1.1, 1.86, 39.87], [6.15, 9.35, 39.94], [3.63, 0.61, 39.88], [3.62, 3.12, 39.89], [1.85, 9.35, 38.58], [5.3, 1.87, 38.46], [4.5, 9.35, 37.19], [2.69, 1.87, 37.16], [0.07, 3.11, 37.22], [0.06, 0.61, 37.22], [5.39, 1.87, 35.8], [1.82, 9.36, 35.84], [0.97, 1.87, 34.47], [6.22, 9.36, 34.47], [3.6, 0.62, 34.47], [3.6, 3.12, 34.47], [1.82, 9.38, 33.13], [5.37, 1.88, 33.11], [4.51, 9.35, 31.8], [2.65, 1.89, 31.73], [7.05, 3.13, 31.55], [0.08, 0.64, 31.73], [5.23, 1.72, 30.38], [1.95, 9.4, 30.4], [0.93, 1.99, 29.0], [6.24, 9.35, 29.17], [3.2, 0.54, 28.41], [3.46, 3.0, 29.15], [5.36, 1.61, 27.78], [5.75, 6.85, 41.04], [1.1, 6.85, 39.87], [6.15, 4.36, 39.94], [3.63, 5.6, 39.88], [3.62, 8.11, 39.89], [1.85, 4.36, 38.58], [5.3, 6.86, 38.46], [4.5, 4.36, 37.19], [2.69, 6.86, 37.16], [0.07, 8.1, 37.22], [0.06, 5.6, 37.22], [5.39, 6.86, 35.8], [1.82, 4.37, 35.84], [0.97, 6.86, 34.47], [6.22, 4.37, 34.47], [3.6, 5.61, 34.47], [3.6, 8.11, 34.47], [1.76, 4.31, 33.14], [5.4, 6.9, 33.14], [4.56, 4.36, 31.67], [2.71, 6.84, 31.75], [0.13, 8.12, 31.7], [0.08, 5.62, 31.76], [5.34, 6.85, 30.54], [1.89, 4.42, 30.47], [1.3, 6.82, 28.87], [5.99, 4.39, 28.62], [3.69, 5.63, 29.07], [3.75, 8.21, 29.1], [6.0, 7.13, 27.91]], "largest_force_eV_per_A": 0.059}, "notes_on_the_results": {"warnings": ["Ba₃MgNb₂O₉'s bare levels, and so the dipole, are those of its partly filled plane, and may be far from a real surface's. So may the line-up, where the crystals hardly bond."]}, "run_times": ["structure search with the learned potential PET-MAD and D3 (165 atoms): 435 s on 16 vCPUs (Intel Xeon).", "r²SCAN+rVV10 potentials and edges of a bulk crystal in our DFT code (15 atoms): 8 s on 16 vCPUs (AMD EPYC).", "HSE06 band edges of a bulk crystal in our DFT code (15 atoms): 10 s on 16 vCPUs (AMD EPYC).", "r²SCAN+rVV10 relaxation of a slab in our DFT code, 9 runs (60 to 165 atoms): 127 to 11,442 s each on 16 vCPUs (Intel Xeon).", "r²SCAN+rVV10 single point of a slab in our DFT code, 3 runs (165 atoms): 2,133 to 4,685 s each on 60 vCPUs (AMD EPYC, Intel Xeon).", "r²SCAN+rVV10 relaxation of a slab in our DFT code (105 atoms): 172 s on 16 vCPUs (Intel Xeon).", "r²SCAN+rVV10 single point of a slab in our DFT code (105 atoms): 176 s on 16 vCPUs (Intel Xeon).", "r²SCAN+rVV10 single point of a slab in our DFT code, 3 runs (60 atoms): 403 to 510 s each on 16 vCPUs (Intel Xeon)."]}